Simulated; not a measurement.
{"material": "P2/c GdTaO₄(010) on Cmcm MgTi₂O₅(001)", "family": "junctions of semiconductors and insulators", "design": {"substrate": "MgTi2O5", "film": "GdTaO4", "fit": 1}, "method": "One abrupt interface between two stoichiometric slabs in vacuum, at 0 K, with the film strained to the substrate. Indices are on the axes of each space group's standard setting. Each crystal was relaxed beforehand in r²SCAN+rVV10 in VASP. The learned potential PET-MAD ranked its faces and endings, and with D3 chose the arrangement, and but for magnetic metals and some other magnets set the film's thinning and inner displacements and each slab's far face, which DFT holds as they are. r²SCAN+rVV10 in our DFT code (PAW, 480 eV, dipole correction) relaxed up to 6 Å on each side of the interface, and the same atoms of each slab alone, for up to three pairs of endings. The values are those of the pair with the highest work of separation less the cost of its two cuts, which is the potential's less what the bare slabs gain in DFT. Band edges are those of the unstrained bulk crystals in HSE06, plus any spin–orbit shift from r²SCAN in VASP, lined up by the atoms' potentials in each slab's middle, and followed to the interface along any field there.", "check_against_measurements": {"summary": "The valence offsets were compared with published measurements on 103 pairs, whatever face was measured, and the conduction offsets on 40, many of them derived from measured gaps. They were 0.91 and 0.93 eV off (root mean square). Half of the valence offsets were within 0.38 eV, but 19 missed by over 1 eV, and the worst by 3.9 eV. Sorted afterwards, those with a face that is said to be made neutral by a partly filled plane, or with a warning of a field, did no better than predicting no change, and those with a gap of over 6 eV were about 1.2 eV off. The work and the dipole are unchecked. About a fifth of the library was added after this comparison: most of its magnets, ordered alloys and semimetals, every crystal of over 24 atoms, and those with Pr, Nd or a noble gas.", "properties": {"valence offset": {"bar": "missed, with a mean error in a change of 0.92 eV, against a bar of 0.35 and 1.76 for predicting no change", "least_change_taken_as_resolved": "0.95 eV"}, "conduction offset": {"bar": "missed, with a mean error in a change of 0.70 eV, against a bar of 0.35 and 1.42 for predicting no change", "least_change_taken_as_resolved": "0.95 eV"}}}, "known_limit": "Where our DFT code holds a lanthanide's 4f shell in the core, it uses pslibrary's PAW files with an added f projector. That projector was set by agreement with VASP, so a repeat in VASP isn't wholly independent. Our DFT code often warns that a k-mesh, which is shifted off Γ, lacks the crystal's symmetry. For 107 bulk crystals with that warning, the HSE06 gaps were within 0.1 eV of VASP's. Its effect on the slabs is untested.", "warnings": ["The 4f electrons of Gd are held in the core, as for a trivalent atom, by pslibrary's PAW files with an added f projector that was set by agreement with VASP.", "Nothing tests how far the two crystals would react in time, or whether this interface could be grown. Other faces, endings or oxygen contents can give very different values."], "substrate": {"formula": "MgTi2O5", "space_group": "Cmcm", "lattice_lengths_A": [3.732, 9.705, 9.969], "face": "(001)", "cells_in_the_ending": 1, "outer_planes_before_relaxing": "O, TiO at 0.5 Å, TiO at 1.8 Å, O at 2.3 Å", "on_the_relaxed_bare_face": "each element's outermost atom lies at a depth of 0.0 Å for O, 0.7 Å for Ti and 3.6 Å for Mg", "hse06_gap_eV": 4.45, "r2scan_rvv10_gap_without_spin_orbit_coupling_eV": 3.23, "spin_orbit_coupling_included": false, "bare_ionisation_energy_eV": 8.08, "bare_electron_affinity_eV": 3.63}, "film": {"formula": "GdTaO4", "space_group": "P2/c", "lattice_lengths_A": [5.141, 5.462, 5.326], "face": "(010)", "cells_in_the_ending": 1, "outer_planes_before_relaxing": "O₂, Gd at 0.8 Å, Ta at 1.2 Å, O₂ at 1.9 Å", "on_the_relaxed_bare_face": "each element's outermost atom lies at a depth of 0.0 Å for O, 0.9 Å for Gd and 1.1 Å for Ta", "note": "The lattice lengths are the unstrained crystal's, and the bare levels the strained film's.", "hse06_gap_eV": 5.6, "r2scan_rvv10_gap_without_spin_orbit_coupling_eV": 4.54, "spin_orbit_coupling_included": true, "bare_ionisation_energy_eV": 8.49, "bare_electron_affinity_eV": 2.89}, "fit": "2 cells of GdTaO₄(010) on 3 of MgTi₂O₅(001), with [100] along [1-10], in 54.3 Å² and 192 atoms; the film is strained by +1.2% and −1.3% in the plane and +0.0% along its normal", "values": {"valence_offset_eV": -0.45, "conduction_offset_eV": 0.7, "work_of_separation_J_per_m2": 1.22, "shortest_distance_across_A": 1.97, "interface_dipole_eV": -0.03, "alignment": "straddling (type I), with the lower conduction edge in MgTi₂O₅ and the higher valence edge in MgTi₂O₅"}, "standard_errors": {"work_of_separation_J_per_m2": 0.03, "valence_offset_eV": 0.46, "conduction_offset_eV": 0.46, "interface_dipole_eV": 0.45}, "definitions": {"valence_offset_eV": "The film's valence edge less the substrate's.", "conduction_offset_eV": "The film's conduction edge less the substrate's.", "work_of_separation_J_per_m2": "The energy to part the interface into two relaxed slabs, with the film still strained.", "shortest_distance_across_A": "The shortest distance between an atom of the substrate and one of the film.", "interface_dipole_eV": "How far joining raises the film's levels against the substrate's, from where a common vacuum level puts them.", "standard_errors": "Rough allowances for tied endings, a field in a slab, charge in r²SCAN's bands or a semimetal's gap on the k-mesh. They aren't statistical, and leave out the method's own error."}, "search": ["the learned potential PET-MAD, with D3's dispersion, relaxed 32 placings of 2 pairs of endings, and has a work of separation of 1.22 J/m² for this one", "MgTi₂O₅ ends, before relaxing and in one cell of its face, in O, TiO at 0.5 Å, TiO at 1.8 Å, O at 2.3 Å", "GdTaO₄ ends, before relaxing and in one cell of its face, in O₂, Gd at 0.8 Å, Ta at 1.2 Å, O₂ at 1.9 Å", "the potential has no spin, and was given Y in place of Gd"], "other_endings": ["in the same DFT with MgTi₂O₅ ending in MgO, O at 1.4 Å, TiO at 1.8 Å, which ranks 0.05 J/m² behind: valence offset −1.38 eV, conduction offset −0.22 eV, dipole +0.88 eV and work of separation 1.17 J/m², with a bare ionisation energy of 6.24 eV for MgTi₂O₅ and O–Mg nearest across (its joined cell's furthest atom, of O, moved 0.93 Å)", "another pair of endings ties with the first, in this ranking or in the potential's alone, so its values could have come first"], "bonding": "shortest distance across 1.97 Å (O–Ti, the film's atom first); contacts within 1.17 times their covalent radii and 0.7 Å of both atoms' shortest: O–Ti 5.5 per nm² at 1.97–2.05 Å, Gd–O 9.2 per nm² at 2.27–3.03 Å", "structure": {"cell_A": [[-1.866, 4.853, 0.0], [-9.329, -4.853, 0.0], [0.0, 0.0, 53.76]], "symbols": "Mg O O Ti O O Ti O Mg O O Ti O O Ti O Mg O O Ti O O Ti O Mg O O Ti O O Ti O Mg O O Ti O O Ti O Mg O O Ti O O Ti O Mg O O Ti O O Ti O Mg O O Ti O O Ti O Mg O O Ti O O Ti O Mg O O Ti O O Ti O Mg O O Ti O O Ti O Mg O O Ti O O Ti O O O Gd Ta O O O O Ta Gd O O O O Gd Ta O O O O Ta Gd O O O O Gd Ta O O O O Ta Gd O O O O Gd Ta O O O O Ta Gd O O O O Gd Ta O O O O Ta Gd O O O O Gd Ta O O O O Ta Gd O O O O Gd Ta O O O O Ta Gd O O O O Gd Ta O O O O Ta Gd O O", "substrate_atoms": 96, "positions_from_the_learned_potential_A": [[-3.73, 2.02, 6.73], [-5.6, 2.63, 6.6], [-3.73, 0.44, 7.82], [-3.73, -1.31, 8.3], [-3.73, 3.07, 8.45], [-5.6, 1.78, 9.63], [-3.73, 1.26, 9.7], [-3.73, -0.45, 10.14], [-3.73, -1.91, 11.5], [-3.73, 2.12, 11.5], [-3.73, -0.46, 12.86], [-3.73, 1.29, 13.33], [-5.6, 1.81, 13.37], [-3.73, 3.04, 14.62], [-3.73, -1.29, 14.66], [-3.73, 0.46, 15.13], [-3.73, 1.91, 16.49], [-5.6, 2.74, 16.49], [-3.73, 0.46, 17.85], [-3.73, -1.29, 18.31], [-3.73, 3.04, 18.36], [-5.6, 1.81, 19.6], [-3.73, 1.29, 19.65], [-3.73, -0.46, 20.11], [-3.7, -1.9, 21.48], [-3.7, 2.06, 21.52], [-3.41, -0.44, 22.88], [-3.7, 1.28, 23.39], [-5.56, 1.78, 23.3], [-3.73, 2.92, 24.85], [-3.75, -1.38, 24.53], [-4.14, 0.3, 25.09], [-9.33, -2.83, 6.73], [-1.86, 2.63, 6.6], [-9.33, -4.42, 7.82], [-1.87, 3.54, 8.3], [-9.33, -1.78, 8.45], [-1.87, 1.78, 9.63], [-9.33, -3.59, 9.7], [-1.87, 4.4, 10.14], [-1.87, 2.95, 11.5], [-9.33, -2.74, 11.5], [-1.87, 4.4, 12.86], [-9.33, -3.56, 13.33], [-1.87, 1.81, 13.37], [-9.33, -1.81, 14.62], [-1.87, 3.56, 14.66], [-9.33, -4.4, 15.13], [-9.33, -2.95, 16.49], [-1.87, 2.74, 16.49], [-9.33, -4.4, 17.85], [-1.87, 3.56, 18.31], [-9.33, -1.81, 18.36], [-1.87, 1.81, 19.6], [-9.33, -3.56, 19.65], [-1.87, 4.4, 20.11], [-1.86, 2.96, 21.49], [-9.36, -2.74, 21.45], [-2.02, 4.39, 22.9], [-9.32, -3.57, 23.41], [-1.84, 1.88, 23.48], [-9.27, -1.7, 24.77], [-1.82, 3.58, 24.67], [-9.01, -4.29, 25.05], [-5.6, -2.83, 6.73], [-7.46, -2.23, 6.6], [-7.46, 0.44, 7.82], [-7.46, -1.31, 8.3], [-5.6, -1.78, 8.45], [-7.46, -3.07, 9.63], [-7.46, 1.26, 9.7], [-7.46, -0.45, 10.14], [-7.46, -1.91, 11.5], [-5.6, -2.74, 11.5], [-7.46, -0.46, 12.86], [-7.46, 1.29, 13.33], [-7.46, -3.04, 13.37], [-5.6, -1.81, 14.62], [-7.46, -1.29, 14.66], [-7.46, 0.46, 15.13], [-7.46, 1.91, 16.49], [-7.46, -2.12, 16.49], [-7.46, 0.46, 17.85], [-7.46, -1.29, 18.31], [-5.6, -1.81, 18.36], [-7.46, -3.04, 19.6], [-7.46, 1.29, 19.65], [-7.46, -0.46, 20.11], [-7.49, -1.93, 21.42], [-5.58, -2.71, 21.43], [-7.52, -0.41, 22.72], [-7.5, 1.35, 23.3], [-7.5, -3.0, 23.24], [-5.57, -1.7, 24.15], [-7.4, -1.24, 24.39], [-7.59, 0.46, 25.02], [-8.41, 0.91, 47.15], [-9.27, -2.85, 47.16], [-1.84, 2.67, 46.2], [-7.91, -3.4, 46.05], [-10.43, -0.27, 45.31], [-7.24, -1.67, 45.31], [-9.54, -2.92, 44.51], [-3.47, 3.41, 44.5], [-0.91, 0.24, 43.81], [-8.83, -0.97, 43.47], [-2.09, 1.06, 42.63], [-10.91, -0.58, 42.63], [-8.6, 0.62, 41.74], [-9.07, -2.56, 41.74], [-1.84, 2.67, 40.9], [-7.9, -3.4, 40.54], [-10.45, -0.24, 39.8], [-7.22, -1.7, 39.8], [-9.56, -2.91, 39.14], [-3.45, 3.4, 39.14], [-0.9, 0.24, 38.4], [-8.83, -0.97, 38.03], [-2.08, 1.08, 37.19], [-10.93, -0.59, 37.19], [-8.6, 0.62, 36.28], [-9.07, -2.56, 36.28], [-1.84, 2.67, 35.44], [-7.9, -3.4, 35.08], [-10.45, -0.24, 34.34], [-7.22, -1.7, 34.34], [-9.56, -2.91, 33.68], [-3.45, 3.4, 33.68], [-0.9, 0.24, 32.94], [-8.83, -0.97, 32.57], [-2.08, 1.08, 31.73], [-10.93, -0.59, 31.73], [-8.58, 0.62, 30.83], [-9.07, -2.58, 30.82], [-1.85, 2.66, 30.04], [-7.88, -3.39, 29.64], [-10.4, -0.29, 28.95], [-7.14, -1.7, 28.95], [-9.41, -2.97, 28.15], [-3.58, 3.32, 28.34], [-0.92, 0.17, 27.59], [-8.92, -0.99, 27.14], [-2.02, 0.84, 26.35], [-1.78, 3.65, 26.64], [-3.74, 3.34, 47.15], [-4.61, -0.43, 47.16], [-6.51, 0.24, 46.2], [-3.24, -0.97, 46.05], [-5.77, 2.16, 45.31], [-2.58, 0.76, 45.31], [-4.88, -0.49, 44.51], [-8.13, 0.98, 44.5], [-5.57, -2.18, 43.81], [-4.17, 1.45, 43.47], [-6.76, -1.36, 42.63], [-6.25, 1.85, 42.63], [-3.93, 3.05, 41.74], [-4.41, -0.13, 41.74], [-6.5, 0.24, 40.9], [-3.24, -0.97, 40.54], [-5.78, 2.18, 39.8], [-2.56, 0.73, 39.8], [-4.89, -0.48, 39.14], [-8.11, 0.97, 39.14], [-5.57, -2.18, 38.4], [-4.17, 1.45, 38.03], [-6.74, -1.35, 37.19], [-6.26, 1.84, 37.19], [-3.93, 3.05, 36.28], [-4.41, -0.13, 36.28], [-6.5, 0.24, 35.44], [-3.24, -0.97, 35.08], [-5.78, 2.18, 34.34], [-2.56, 0.73, 34.34], [-4.89, -0.48, 33.68], [-8.11, 0.97, 33.68], [-5.57, -2.18, 32.94], [-4.17, 1.45, 32.57], [-6.74, -1.35, 31.73], [-6.26, 1.84, 31.73], [-3.95, 3.07, 30.9], [-4.41, -0.07, 30.82], [-6.5, 0.25, 30.0], [-3.24, -1.0, 29.68], [-5.96, 2.26, 29.01], [-2.45, 0.71, 28.95], [-4.96, -0.36, 28.13], [-8.08, 0.93, 28.13], [-5.56, -2.14, 27.52], [-4.03, 1.49, 26.99], [-6.98, -1.8, 26.34], [-5.98, 2.51, 26.32]], "relaxed_positions_A": [[-3.73, 2.02, 6.73], [-5.6, 2.63, 6.6], [-3.73, 0.44, 7.82], [-3.73, -1.31, 8.3], [-3.73, 3.07, 8.45], [-5.6, 1.78, 9.63], [-3.73, 1.26, 9.7], [-3.73, -0.45, 10.14], [-3.73, -1.91, 11.5], [-3.73, 2.12, 11.5], [-3.73, -0.46, 12.86], [-3.73, 1.29, 13.33], [-5.6, 1.81, 13.37], [-3.73, 3.04, 14.62], [-3.73, -1.29, 14.66], [-3.73, 0.46, 15.13], [-3.73, 1.91, 16.49], [-5.6, 2.74, 16.49], [-3.73, 0.46, 17.85], [-3.73, -1.29, 18.31], [-3.73, 3.04, 18.36], [-5.6, 1.81, 19.6], [-3.73, 1.29, 19.65], [-3.73, -0.46, 20.11], [-3.7, -1.92, 21.46], [-3.7, 2.06, 21.53], [-3.43, -0.45, 22.85], [-3.7, 1.28, 23.36], [-5.57, 1.77, 23.3], [-3.74, 2.93, 24.83], [-3.75, -1.38, 24.52], [-4.12, 0.3, 25.08], [-9.33, -2.83, 6.73], [-1.86, 2.63, 6.6], [-9.33, -4.42, 7.82], [-1.87, 3.54, 8.3], [-9.33, -1.78, 8.45], [-1.87, 1.78, 9.63], [-9.33, -3.59, 9.7], [-1.87, 4.4, 10.14], [-1.87, 2.95, 11.5], [-9.33, -2.74, 11.5], [-1.87, 4.4, 12.86], [-9.33, -3.56, 13.33], [-1.87, 1.81, 13.37], [-9.33, -1.81, 14.62], [-1.87, 3.56, 14.66], [-9.33, -4.4, 15.13], [-9.33, -2.95, 16.49], [-1.87, 2.74, 16.49], [-9.33, -4.4, 17.85], [-1.87, 3.56, 18.31], [-9.33, -1.81, 18.36], [-1.87, 1.81, 19.6], [-9.33, -3.56, 19.65], [-1.87, 4.4, 20.11], [-1.87, 2.96, 21.49], [-9.36, -2.76, 21.47], [-2.07, 4.38, 22.92], [-9.32, -3.57, 23.42], [-1.85, 1.86, 23.48], [-9.29, -1.77, 24.75], [-1.83, 3.56, 24.66], [-8.87, -4.34, 25.04], [-5.6, -2.83, 6.73], [-7.46, -2.23, 6.6], [-7.46, 0.44, 7.82], [-7.46, -1.31, 8.3], [-5.6, -1.78, 8.45], [-7.46, -3.07, 9.63], [-7.46, 1.26, 9.7], [-7.46, -0.45, 10.14], [-7.46, -1.91, 11.5], [-5.6, -2.74, 11.5], [-7.46, -0.46, 12.86], [-7.46, 1.29, 13.33], [-7.46, -3.04, 13.37], [-5.6, -1.81, 14.62], [-7.46, -1.29, 14.66], [-7.46, 0.46, 15.13], [-7.46, 1.91, 16.49], [-7.46, -2.12, 16.49], [-7.46, 0.46, 17.85], [-7.46, -1.29, 18.31], [-5.6, -1.81, 18.36], [-7.46, -3.04, 19.6], [-7.46, 1.29, 19.65], [-7.46, -0.46, 20.11], [-7.49, -1.94, 21.41], [-5.58, -2.73, 21.44], [-7.49, -0.42, 22.71], [-7.49, 1.33, 23.29], [-7.49, -3.01, 23.23], [-5.58, -1.72, 24.15], [-7.4, -1.27, 24.37], [-7.65, 0.43, 25.02], [-8.42, 1.01, 47.18], [-9.29, -2.76, 47.19], [-1.86, 2.77, 46.23], [-7.93, -3.3, 46.08], [-10.45, -0.17, 45.34], [-7.26, -1.57, 45.34], [-9.56, -2.82, 44.54], [-3.48, 3.5, 44.53], [-0.92, 0.34, 43.84], [-8.85, -0.88, 43.5], [-2.11, 1.16, 42.66], [-10.93, -0.48, 42.66], [-8.61, 0.72, 41.77], [-9.09, -2.46, 41.77], [-1.86, 2.76, 40.93], [-7.92, -3.3, 40.57], [-10.46, -0.15, 39.83], [-7.24, -1.6, 39.83], [-9.58, -2.81, 39.17], [-3.47, 3.49, 39.17], [-0.92, 0.34, 38.43], [-8.85, -0.88, 38.06], [-2.09, 1.18, 37.22], [-10.95, -0.5, 37.22], [-8.61, 0.72, 36.31], [-9.09, -2.46, 36.31], [-1.86, 2.76, 35.47], [-7.92, -3.3, 35.11], [-10.46, -0.15, 34.37], [-7.24, -1.6, 34.37], [-9.58, -2.81, 33.71], [-3.47, 3.49, 33.71], [-0.92, 0.34, 32.97], [-8.85, -0.88, 32.6], [-2.09, 1.18, 31.76], [-10.95, -0.5, 31.76], [-8.62, 0.72, 30.83], [-9.08, -2.49, 30.81], [-1.86, 2.75, 30.02], [-7.89, -3.29, 29.61], [-10.41, -0.2, 28.91], [-7.15, -1.61, 28.94], [-9.41, -2.88, 28.12], [-3.6, 3.41, 28.35], [-0.92, 0.24, 27.58], [-8.93, -0.86, 27.04], [-1.96, 0.88, 26.28], [-1.86, 3.65, 26.63], [-3.76, 3.43, 47.18], [-4.63, -0.33, 47.19], [-6.52, 0.34, 46.23], [-3.26, -0.87, 46.08], [-5.79, 2.25, 45.34], [-2.6, 0.85, 45.34], [-4.9, -0.4, 44.54], [-8.15, 1.08, 44.53], [-5.59, -2.09, 43.84], [-4.19, 1.55, 43.5], [-6.78, -1.27, 42.66], [-6.27, 1.95, 42.66], [-3.95, 3.14, 41.77], [-4.43, -0.04, 41.77], [-6.52, 0.34, 40.93], [-3.26, -0.87, 40.57], [-5.8, 2.28, 39.83], [-2.58, 0.82, 39.83], [-4.91, -0.39, 39.17], [-8.13, 1.07, 39.17], [-5.59, -2.09, 38.43], [-4.19, 1.55, 38.06], [-6.76, -1.25, 37.22], [-6.28, 1.93, 37.22], [-3.95, 3.14, 36.31], [-4.43, -0.04, 36.31], [-6.52, 0.34, 35.47], [-3.26, -0.87, 35.11], [-5.8, 2.28, 34.37], [-2.58, 0.82, 34.37], [-4.91, -0.39, 33.71], [-8.13, 1.07, 33.71], [-5.59, -2.09, 32.97], [-4.19, 1.55, 32.6], [-6.76, -1.25, 31.76], [-6.28, 1.93, 31.76], [-3.97, 3.18, 30.91], [-4.41, 0.03, 30.82], [-6.52, 0.34, 29.99], [-3.26, -0.9, 29.67], [-5.99, 2.35, 29.02], [-2.46, 0.8, 28.9], [-4.95, -0.27, 28.11], [-8.08, 1.02, 28.14], [-5.56, -2.06, 27.52], [-3.98, 1.58, 26.95], [-6.98, -1.78, 26.31], [-5.99, 2.55, 26.31]], "largest_force_eV_per_A": 0.071}, "run_times": ["structure search with the learned potential PET-MAD and D3 (192 atoms): 516 s on 16 vCPUs (AMD EPYC).", "r²SCAN+rVV10 potentials and edges of a bulk crystal in our DFT code (16 atoms): 15 s on 16 vCPUs (Intel Xeon).", "HSE06 band edges of a bulk crystal in our DFT code (16 atoms): 21 s on 16 vCPUs (Intel Xeon).", "r²SCAN+rVV10 potentials and edges of a bulk crystal in our DFT code (12 atoms): 5 s on 16 vCPUs (AMD EPYC).", "HSE06 band edges of a bulk crystal in our DFT code (12 atoms): 31 s on 16 vCPUs (AMD EPYC).", "r²SCAN+rVV10 relaxation of a slab in our DFT code, 4 runs (96 to 192 atoms): 529 to 3,706 s each on 16 vCPUs (AMD EPYC).", "r²SCAN+rVV10 single point of a slab in our DFT code, 3 runs (96 to 192 atoms): 179 to 876 s each on 16 vCPUs (AMD EPYC, Intel Xeon).", "r²SCAN+rVV10 relaxation of a slab in our DFT code, 2 runs (96 atoms): 86 to 114 s each on 16 vCPUs (AMD EPYC, Intel Xeon).", "r²SCAN+rVV10 single point of a slab in our DFT code, 2 runs (96 atoms): 38 to 41 s each on 16 vCPUs (AMD EPYC)."]}